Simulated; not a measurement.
{"formula": "KCuF4", "space_group": "P2_1/c", "property": "orbital make-up of the electronic states", "method": {"name": "r²SCAN, with Löwdin's projections of the states", "program": "our DFT code", "known_error": "In our tests on 61 crystals, our DFT code and VASP agreed within 0.05 eV on a centre and 1 point on a share nine times in ten, but another choice of orbitals often changes a share by 10 to 60% of itself, and typically moves a centre by 0.1 eV, or by 0.3 for an early metal's d and 0.7 for a metal's p."}, "notes": ["Our DFT code projects the states on free atoms' orbitals, made orthogonal by Löwdin's method, and our own script averages over energy, so counts and shares are approximate.", "A shell's centre is the mean energy of the middle 80% of its filled states, over all its element's atoms, and its marks are the means around their 10% and 90% points. Its count includes its share of the bonds, so a formally empty shell has one too.", "What a shell has below the lowest energy that is counted, as in the 2s bands of N, O and F, is left out, so its count can be short.", "Energies are from the valence-band top, and states are counted down to −12 eV, or −17 for K 3p. A shell may have gaps between its marks, so its centre is a mean and needn't be a level. Weight in a distant band can pull a mark far out, and the centre too.", "The shares of the highest filled and the lowest empty state are means over any states that are degenerate with them. Those within 0.3 eV can differ, since a flatter band nearby can outweigh that state.", "The rest of the states lies in shells that aren't named, such as most elements' outer s, or in no orbital, as between the atoms. Most metals' empty p shells aren't projected on, so their neighbours' counts and shares take in part of that weight.", "The remaining notes are on the crystal's structure and ground state.", "In our tests on oxides and fluorides of Cu or Ag that is beyond divalent, the gap in r²SCAN was typically 45 to 65% narrower than HSE06's, which may itself be too wide."], "values": {"filled_shells": {"K 3p": {"electrons_per_atom": 6.0, "centre_eV": -9.79, "lower_mark_eV": -9.9, "upper_mark_eV": -9.7}, "Cu 3d": {"electrons_per_atom": 8.8, "centre_eV": -2.37, "lower_mark_eV": -4.9, "upper_mark_eV": -0.4}, "F 2p": {"electrons_per_atom": 5.6, "centre_eV": -2.38, "lower_mark_eV": -4.7, "upper_mark_eV": -0.7}}, "shares_within_0.3_eV_of_the_valence_band_top_percent": {"Cu 3d": 61, "F 2p": 34, "the rest": 5}, "shares_within_0.3_eV_of_the_conduction_band_bottom_percent": {"F 2p": 50, "Cu 3d": 48, "the rest": 3}, "shares_of_the_highest_filled_state_percent": {"Cu 3d": 60, "F 2p": 35, "the rest": 5}, "shares_of_the_lowest_empty_state_percent": {"Cu 3d": 49, "F 2p": 48, "the rest": 3}}, "structure": {"cell": {"a": 5.826, "b": 7.925, "c": 8.309, "beta": 110.93}, "sites": [["K", "4e", 0.4101, 0.2483, 0.3524], ["Cu", "2a", 0, 0, 0], ["Cu", "2c", 0, 0, 0.5], ["F", "4e", 0.0012, 0, 0.2143], ["F", "4e", 0.0694, 0.7182, 0.0173], ["F", "4e", 0.3166, 0.0468, 0.5795], ["F", "4e", 0.3191, 0.0394, 0.0792]], "relaxed_in": "r²SCAN", "starting_structure": "a guess, made by putting other elements into another crystal's structure, and relaxing or resizing it with learned potentials"}, "ground_state": {"method": "r²SCAN", "program": "our DFT code", "energy_above_hull_meV_per_atom": 23, "magnetic_order": "none"}, "notes_on_the_results": {"notes": ["The highest energy at which K 3p holds most of the states is −9.69 eV, and the next band begins 4.15 eV above that.", "The remaining notes are on the crystal's structure and ground state.", "The crystal's relaxation began in space group P-1 with 24 atoms in the primitive cell, and ended within 0.03 Å of the higher symmetry of space group P2_1/c.", "The crystal lies 23 meV per atom above another structure of this formula, one from our own calculations in space group Cmcm."]}, "run_times": {"this_property": ["Our DFT code, r²SCAN single point with density of states (24 atoms, 80 k-points, 490-point k-mesh for the density of states): 1.8 min on 16 vCPUs (Intel Xeon)."]}}